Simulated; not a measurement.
{"formula": "NbPt12Zn3", "space_group": "P4/mmm", "property": "plasma frequency and Fermi velocity", "method": {"name": "r²SCAN", "program": "The DFT code and BoltzTraP2 26.3.1", "known_error": "In our tests on 28 metals, its plasma frequencies missed the measured ones by 13% in the median and were mostly too high, most of all in the magnets Fe and FeSn, at 1.7 and 2.6 times the measured."}, "notes": ["BoltzTraP2 interpolated the bands from 1467 irreducible k-points. The sums over the Fermi surface are at 300 K, without spin–orbit coupling. The plasma frequency is Drude's, unscreened. All electrons are taken to have one mean free path λ, which isn't calculated. Correlations that make electrons heavier are left out."], "values": {"plasma_frequency_eV": 4.08, "rms_fermi_velocity_1e5_m_per_s": 3.65, "resistivity_times_mean_free_path_1e-16_ohm_m2": 11.7, "lowest_plasma_frequency_eV": 3.17, "highest_plasma_frequency_eV": 4.46, "resistivity_times_mean_free_path_along_best_axis_1e-16_ohm_m2": 9.87, "resistivity_times_mean_free_path_along_worst_axis_1e-16_ohm_m2": 19.0}, "structure": {"cell": {"a": 3.922, "c": 15.591}, "sites": [["Nb", "1a", 0, 0, 0], ["Pt", "1c", 0.5, 0.5, 0], ["Pt", "1d", 0.5, 0.5, 0.5], ["Pt", "2h", 0.5, 0.5, 0.251], ["Pt", "4i", 0, 0.5, 0.1253], ["Pt", "4i", 0, 0.5, 0.3761], ["Zn", "1b", 0, 0, 0.5], ["Zn", "2g", 0, 0, 0.2556]], "relaxed_in": "r²SCAN", "starting_structure": "a guess, made by putting other elements into another crystal's structure, and relaxing or resizing it with learned potentials"}, "ground_state": {"method": "r²SCAN", "program": "dft", "energy_above_hull_meV_per_atom": 2, "magnetic_order": "none"}, "notes_on_the_results": {"notes": ["The plasma frequency is 4.46 eV in the ab plane and 3.17 along c, with a root mean square of 4.08. On their own k-mesh, these sums have 0.72 states per eV and atom at the Fermi level.", "The resistivity times λ is 9.87 × 10⁻¹⁶ Ω m² in the ab plane and 19.0 along c, with a harmonic mean of 11.7."]}, "run_times": {"this_property": ["r²SCAN single point with band energies, 11 runs (16 atoms, 196 k-points): from 11 s (bands at 44 k-points) to 2.0 min (bands at 320 k-points) on 16 vCPUs, summing to 8.1 min.", "BoltzTraP2, band interpolation and Boltzmann transport, 5 runs (16 atoms): from 4 s (14 bands, 44 irreducible k-points) to 26 s (14 bands, 1,467 irreducible k-points) on 4 vCPUs (AMD EPYC), summing to 48 s.", "Together these used 2.2 vCPU-hours."]}}